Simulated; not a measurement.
{"formula": "Sc3CI5", "space_group": "P-1", "property": "Bader charges", "method": {"name": "r²SCAN+rVV10, with Bader's analysis of the density", "program": "our DFT code", "known_error": "In our tests on over 100 crystals, our DFT code's and VASP's mean charges of an element differed by 0.01 e in the median, and by about 0.3 e at most, in perchlorates, where our DFT code's match a calculation with all the electrons."}, "notes": ["Sites are numbered by element in the order of the structure's list, and are given only where an element's atoms differ by 0.05 e or more.", "A Bader charge is not an oxidation state: in a salt it's usually smaller, and in an alloy it also counts how the atoms share the space.", "Our own script averages the atoms' charges, and gives any maximum of the density on a bond between two like atoms of a non-metal or metalloid to those atoms.", "The values leave out spin–orbit coupling."], "caution": "The crystal's structure or ground state is in some doubt; see the notes after the results.", "values": {"mean_charges_e": {"Sc": 1.64, "C": -1.54, "I": -0.68}, "charges_of_unlike_sites_e": {"Sc1": 1.6, "Sc2": 1.6, "Sc3": 1.73, "I1": -0.68, "I2": -0.69, "I3": -0.67, "I4": -0.64, "I5": -0.71}, "mean_basin_volumes_Å3": {"Sc": 11.7, "C": 14.7, "I": 44.1}}, "structure": {"cell": {"a": 7.23, "b": 9.113, "c": 9.074, "alpha": 107.16, "beta": 104.65, "gamma": 96.67}, "sites": [["Sc", "2i", 0.0237, 0.4278, 0.2518], ["Sc", "2i", 0.0965, 0.2871, 0.5337], ["Sc", "2i", 0.3754, 0.676, 0.6327], ["C", "2i", 0.0974, 0.5423, 0.531], ["I", "2i", 0.087, 0.3219, 0.8569], ["I", "2i", 0.1888, 0.1505, 0.2348], ["I", "2i", 0.2627, 0.957, 0.5878], ["I", "2i", 0.3523, 0.7729, 0.9535], ["I", "2i", 0.455, 0.5944, 0.3125]], "relaxed_in": "r²SCAN+rVV10", "starting_structure": "a guess, made by putting other elements into another crystal's structure, and relaxing or resizing it with learned potentials"}, "ground_state": {"method": "r²SCAN+rVV10", "program": "our DFT code", "energy_above_hull_meV_per_atom": 0, "magnetic_order": "none"}, "notes_on_the_results": {"notes": ["The remaining notes are on the crystal's structure and ground state.", "At its size, the gap in r²SCAN+rVV10 is typically 20 to 40% too narrow, by our tests, and can be under half the real one."]}, "run_times": {"this_property": ["Our DFT code, r²SCAN+rVV10 single point with Bader charges (18 atoms, 80 k-points): 63 s on 16 vCPUs (Intel Xeon)."]}}